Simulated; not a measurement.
{"series": "Core-level shifts of the host's atoms around a guest on a site of Si next to a vacancy of Si in β-Si₃N₄", "what_changes": "the guest and the charge, and with them at times the shape or the kind of site", "about": "These values are gathered from the members' own records, and the series may have further members that aren't given here. A pair of members is compared in the methods that have both. The methods disagree on it if two put it in opposite orders, each by more than any stated margin, and it's otherwise too close to tell if one is within that margin. Signs are counted likewise. A percentage is null where the mean size is within the margin. Agreement between methods doesn't show that they're right.", "quantities": [{"quantity": "the N 1s shift of any N that is bonded to H, or else of the defect's own N, or else of the one whose bonds it changes most, or if our count of bonds finds none, of the one within 5.5 Å that has the largest initial-state shift, against its own site in the perfect crystal (or, if it's on none, the mean of the sites), in eV", "methods_and_checks": ["Each is a ΔSCF shift in VASP, with a whole core hole, on r²SCAN's structure in a cell of 168 sites, and is positive for a higher binding energy. A small v is a vacancy. This method missed its lab check: r²SCAN's shifts of hosts' atoms were a mean 56% off those measured for the same bonds at surfaces, at interfaces and in films, mostly too large at charged defects and too small at neutral ones, and its shifts of guests were 89% off. That of Si–H in silicon had the wrong sign, and no metal's line was checked."], "members": [{"member": "Ge_Si–v_Si(-2)", "note": "The N is part of the defect itself, on no site of N's own or sharing one, and has 1 N at 1.49 Å, 1 Si at 1.76 Å and 1 Ge at 1.80 Å. The empty site of N is of kind 2 of 2, which has 3 Si at 1.73 Å in the perfect crystal. Another N shifts the other way, by -3.55 eV in r²SCAN.", "r²SCAN": 0.17, "HSE06": 0.21, "PBEsol": 0.19}, {"member": "P_Si–v_Si(-3)", "note": "The N is on or near a site of its own, 1.5 Å from the nearest part of the defect, and has 1 P at 1.50 Å and 1 Si at 1.64 Å.", "r²SCAN": -2.62, "HSE06": -2.68, "PBEsol": -2.53}], "agreement": {"margin": 0.1, "all methods": {"on_each_member's_sign": {"agree": 2, "disagree": 0}, "on_each_pair's_order": {"agree": 1, "disagree": 0}}, "HSE06 against r²SCAN": {"on_each_member's_sign": {"agree": 2, "disagree": 0}, "on_each_pair's_order": {"agree": 1, "disagree": 0}, "mean_difference": -0.01, "mean_absolute_difference_as_percent_of_the_mean_size": 3.6, "mean_absolute_difference_in_changes_between_members_as_percent_of_their_mean_size": 3.6}, "PBEsol against r²SCAN": {"on_each_member's_sign": {"agree": 2, "disagree": 0}, "on_each_pair's_order": {"agree": 1, "disagree": 0}, "mean_difference": 0.055, "mean_absolute_difference_as_percent_of_the_mean_size": 3.9, "mean_absolute_difference_in_changes_between_members_as_percent_of_their_mean_size": 2.5}}}]}